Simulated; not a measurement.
{"material": "amorphous Si₅₄Y₃₇Ti₉ oxynitride with 17% N", "family": "silicate, aluminate and oxynitride glasses", "design": {"Al": 0, "Mg": 0, "Sr": 0, "La": 0, "Y": 37, "Sc": 0, "Ta": 0, "Ti": 9, "nitrogen": 17}, "nominal_atomic_percent": {"Si": 20.2, "Y": 13.84, "Ti": 3.37, "O": 51.95, "N": 10.64}, "method": "One small cell of this glass, which a learned potential quenched from the melt. r²SCAN in the DFT code relaxed the atoms without spin, in a cell whose volume the potential had set, and HSE06 was run on the result. A gap lies between a cell's highest filled and lowest empty levels at Γ, so tail and defect states count. The formation energy is from the elements' crystals and O₂ and N₂ molecules, with no correction. The quench is many orders of magnitude faster than any real melt's, and the glass has no hydrogen or pores, so a deposited film may be denser or lighter. This composition may crystallise, unmix or lose nitrogen when it is really melted.", "check_against_measurements": "None of these values has been checked against measurements.", "atoms_in_the_cell": {"N": 9, "O": 43, "Si": 17, "Ti": 3, "Y": 11}, "shows_crystalline_order": false, "formation_energy_ev_per_atom": -2.914, "r2scan_gap_ev": 3.224, "hse06_gap_ev": 4.413, "relaxation": {"converged": true, "steps": 7, "energy_change_ev": -0.152, "largest_force_left_ev_per_angstrom": 0.046}, "structure_from_the_learned_potential": {"cubic_cell_side_angstrom": 10.293, "positions_angstrom": {"N": [[5.605, 1.58, 0.664], [3.523, 10.193, 6.546], [0.114, 3.591, 1.166], [6.256, 3.03, 3.608], [8.398, 1.745, 2.086], [1.121, 8.468, 0.872], [4.114, 1.569, 3.027], [2.923, 5.978, 6.164], [1.609, 6.912, 8.487]], "O": [[6.01, 10.052, 5.125], [1.443, 5.682, 0.437], [9.06, 6.15, 0.516], [7.567, 5.186, 4.908], [8.113, 8.767, 0.777], [7.481, 2.414, 9.205], [10.083, 4.486, 9.077], [9.886, 1.37, 9.356], [10.235, 3.574, 3.726], [2.753, 2.047, 0.743], [5.057, 2.641, 8.37], [9.27, 9.657, 4.531], [3.611, 4.658, 1.849], [5.887, 4.215, 0.092], [8.14, 5.316, 7.438], [4.878, 2.334, 5.731], [1.821, 9.081, 3.539], [6.272, 9.878, 2.543], [0.763, 0.052, 6.301], [1.319, 6.569, 3.086], [2.021, 1.391, 4.768], [7.71, 7.533, 6.077], [2.693, 4.413, 8.81], [3.944, 6.408, 10.066], [2.504, 9.384, 8.99], [10.139, 8.975, 8.94], [0.608, 0.946, 2.559], [9.213, 2.883, 7.274], [3.526, 7.661, 2.348], [8.07, 0.488, 7.497], [5.613, 5.796, 6.611], [5.749, 5.613, 2.998], [4.318, 7.826, 7.632], [6.461, 6.944, 0.895], [0.41, 7.348, 5.944], [3.481, 3.809, 4.378], [5.107, 9.895, 8.754], [4.679, 7.576, 4.907], [2.158, 2.164, 7.37], [0.423, 5.002, 6.613], [8.429, 7.154, 2.878], [8.228, 4.483, 2.579], [3.866, 9.943, 1.327]], "Si": [[1.404, 6.415, 6.827], [4.041, 1.245, 1.337], [6.879, 4.573, 3.496], [5.954, 2.724, 9.72], [1.266, 8.376, 9.455], [9.291, 3.18, 2.381], [1.895, 7.937, 2.271], [7.214, 6.012, 6.3], [9.501, 4.448, 7.565], [10.243, 5.048, 0.348], [8.672, 1.742, 8.337], [8.057, 7.202, 1.274], [4.347, 6.895, 6.343], [2.167, 0.888, 6.352], [3.766, 9.33, 7.969], [2.519, 5.861, 9.515], [4.687, 2.685, 4.16]], "Ti": [[0.645, 0.097, 4.16], [6.638, 1.468, 2.385], [4.996, 5.483, 1.046]], "Y": [[7.365, 8.744, 4.144], [3.694, 3.765, 6.937], [4.136, 9.62, 3.886], [5.816, 0.815, 6.964], [3.5, 5.94, 3.714], [1.426, 2.666, 9.453], [1.949, 2.841, 2.804], [9.769, 10.203, 0.792], [5.647, 9.074, 0.49], [9.867, 5.801, 4.131], [9.444, 9.024, 6.866]]}}, "structure_relaxed_by_dft": {"cubic_cell_side_angstrom": 10.293, "positions_angstrom": {"N": [[5.59, 1.611, 0.687], [3.531, 10.197, 6.516], [0.088, 3.581, 1.173], [6.222, 3.061, 3.568], [8.338, 1.782, 2.11], [1.148, 8.473, 0.853], [4.107, 1.545, 3.051], [2.926, 5.982, 6.155], [1.621, 6.913, 8.49]], "O": [[6.029, 10.103, 5.102], [1.46, 5.633, 0.433], [9.095, 6.169, 0.52], [7.57, 5.209, 4.914], [8.153, 8.79, 0.743], [7.495, 2.425, 9.225], [10.094, 4.486, 9.077], [9.914, 1.389, 9.364], [10.205, 3.569, 3.742], [2.706, 2.03, 0.789], [5.068, 2.637, 8.371], [9.245, 9.594, 4.569], [3.687, 4.667, 1.82], [5.905, 4.232, 0.058], [8.154, 5.309, 7.436], [4.879, 2.353, 5.72], [1.792, 9.04, 3.545], [6.245, 9.813, 2.536], [0.76, 0.025, 6.314], [1.34, 6.558, 3.047], [1.983, 1.357, 4.755], [7.647, 7.54, 6.122], [2.724, 4.413, 8.806], [3.944, 6.442, 10.061], [2.513, 9.378, 8.953], [10.166, 8.99, 8.923], [0.531, 0.898, 2.622], [9.221, 2.876, 7.283], [3.55, 7.675, 2.358], [8.081, 0.493, 7.536], [5.596, 5.766, 6.616], [5.762, 5.658, 3.013], [4.315, 7.83, 7.624], [6.494, 6.961, 0.898], [0.39, 7.33, 5.961], [3.446, 3.806, 4.375], [5.124, 9.894, 8.729], [4.706, 7.572, 4.911], [2.152, 2.169, 7.349], [0.447, 4.974, 6.637], [8.472, 7.196, 2.851], [8.226, 4.526, 2.588], [3.842, 9.955, 1.297]], "Si": [[1.403, 6.403, 6.836], [4.029, 1.253, 1.356], [6.869, 4.596, 3.5], [5.96, 2.725, 9.722], [1.281, 8.38, 9.434], [9.257, 3.204, 2.39], [1.924, 7.94, 2.252], [7.203, 6.003, 6.315], [9.516, 4.437, 7.57], [10.242, 5.04, 0.349], [8.684, 1.748, 8.364], [8.08, 7.233, 1.25], [4.351, 6.895, 6.342], [2.158, 0.879, 6.342], [3.786, 9.343, 7.951], [2.531, 5.856, 9.519], [4.669, 2.703, 4.148]], "Ti": [[0.616, 0.02, 4.198], [6.607, 1.451, 2.414], [5.026, 5.485, 1.012]], "Y": [[7.308, 8.708, 4.153], [3.708, 3.771, 6.926], [4.134, 9.639, 3.891], [5.831, 0.838, 6.942], [3.537, 5.94, 3.703], [1.456, 2.679, 9.454], [1.894, 2.761, 2.857], [9.786, 10.204, 0.788], [5.62, 9.059, 0.491], [9.868, 5.849, 4.071], [9.419, 9.02, 6.872]]}}, "run_times": ["a learned potential's quench at 7 K/ps in LAMMPS, 4 melts to a run, 4 runs (398 to 401 atoms): 4,079 to 4,093 s each on 4 vCPUs (AMD EPYC).", "a learned potential's quench of 6 small cells in LAMMPS (80 atoms): 233 s on 4 vCPUs (AMD EPYC).", "r²SCAN relaxation, 6 runs (80 to 83 atoms): 23 to 66 s each on 16 vCPUs (AMD EPYC, Intel Xeon).", "r²SCAN single point, 6 runs (80 to 83 atoms): 5 to 14 s each on 16 vCPUs (AMD EPYC, Intel Xeon).", "HSE06 single point, 6 runs (80 to 83 atoms): 12 to 26 s each on 16 vCPUs (AMD EPYC, Intel Xeon)."]}